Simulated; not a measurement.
{"formula": "Ba2AlGe", "space_group": "Amm2", "property": "plasma frequency and Fermi velocity", "method": {"name": "r²SCAN", "program": "The DFT code and BoltzTraP2 26.3.1", "known_error": "In our tests on 28 metals, its plasma frequencies missed the measured ones by 13% in the median and were mostly too high, most of all in the magnets Fe and FeSn, at 1.7 and 2.6 times the measured."}, "notes": ["BoltzTraP2 interpolated the bands from 621 irreducible k-points. The sums over the Fermi surface are at 300 K, without spin–orbit coupling. The plasma frequency is Drude's, unscreened. All electrons are taken to have one mean free path λ, which isn't calculated. Correlations that make electrons heavier are left out.", "These are the figures of the magnetic order that is given, and can change much with that order."], "caution": "The crystal's structure or ground state is in some doubt; see the notes after the results.", "values": {"plasma_frequency_eV": 1.65, "rms_fermi_velocity_1e5_m_per_s": 3.45, "resistivity_times_mean_free_path_1e-16_ohm_m2": 66.5, "lowest_plasma_frequency_eV": 0.66, "highest_plasma_frequency_eV": 2.08, "resistivity_times_mean_free_path_along_best_axis_1e-16_ohm_m2": 46.1, "resistivity_times_mean_free_path_along_worst_axis_1e-16_ohm_m2": 292, "spin_polarisation_of_current_percent": 18}, "structure": {"cell": {"a": 4.375, "b": 5.089, "c": 12.666}, "sites": [["Ba", "2a", 0, 0, 0], ["Ba", "2b", 0.5, 0, 0.28], ["Al", "2a", 0, 0, 0.6937], ["Ge", "2b", 0.5, 0, 0.577]], "relaxed_in": "r²SCAN", "starting_structure": "a guess, made by putting other elements into a known structure and scaling its cell"}, "ground_state": {"method": "r²SCAN", "program": "dft", "energy_above_hull_meV_per_atom": 45, "magnetic_order": "ferromagnetic", "kind_of_order_is_decided_in_this_method": false}, "notes_on_the_results": {"notes": ["The plasma frequency is 2.08 eV along a, 1.84 along b and 0.66 along c, with a root mean square of 1.65.", "The resistivity times λ is 46.1 × 10⁻¹⁶ Ω m² along a, 50.1 along b and 292 along c, with a harmonic mean of 66.5.", "The mean plasma frequency is 1.26 eV for the majority spin and 1.06 eV for the minority spin, which add in squares. In these sums the two spins have 0.14 and 0.17 states per eV and atom, with root-mean-square velocities of 3.97 and 2.97 × 10⁵ m/s. With one relaxation time, the current's spin polarisation is 18%, in favour of the majority spin.", "The remaining notes are on the crystal's structure and ground state.", "The magnetic order is undecided, since no order with opposed spins was tried. DFT often gives a metal weak moments that the real one lacks, so this one's may not be real."]}, "run_times": {"this_property": ["r²SCAN single point with band energies, 5 runs (4 atoms, 1,536 k-points, spin-polarised): from 16 s (bands at 100 k-points) to 30 s (bands at 621 k-points) on 16 vCPUs (AMD EPYC), summing to 2.1 min.", "BoltzTraP2, band interpolation and Boltzmann transport, 3 runs (4 atoms): from 4 s (6 bands, 100 irreducible k-points) to 7 s (7 bands, 621 irreducible k-points) on 4 vCPUs (AMD EPYC), summing to 15 s.", "Together these used 35 vCPU-minutes."]}}